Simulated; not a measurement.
{"formula": "MgGaN", "space_group": "P4/nmm", "property": "phonon spectrum", "method": {"name": "harmonic phonons by finite displacements in r²SCAN", "program": "The DFT code for the forces and phonopy 4.13 for the interpolation, with our own scripts for the force constants and sums", "known_error": "In our tests on crystals that r²SCAN makes metals without moments, the entropy at 298 K was typically 2% from the measured one and at worst 13% too low (13 crystals), the highest optical frequency at Γ, without any longitudinal shift, typically 4% and at worst 14% (14), and the zone's boundary wasn't tested."}, "notes": ["The force constants are from frozen waves at 12 distinct wavevectors, on a superlattice that is at least 12 Å across. The softest waves were calculated again with more k-points.", "The electrons are smeared by 0.15 eV, which weakens any anomaly that comes from the Fermi surface.", "The sums over the modes are given whether or not the crystal survives to each temperature, and leave out anharmonicity, thermal expansion and the electrons' part.", "The k-points can move a metal's low modes far: in our tests a denser mesh raised one by half in one metal, and made a large imaginary one real in another.", "An instability that the Fermi surface causes between the calculated wavevectors could be missed, as could a weak one to a uniform strain.", "The Debye temperature is that of a Debye spectrum with the same mean frequency, and can lie far from the usual one, which rests on the sound waves.", "The dispersion's lines are in the reciprocal axes of the conventional cell, and run from Γ up to the wave that doubles the primitive cell. A point with * is interpolated, which is least sure for the lowest branches, and can make a real mode imaginary."], "caution": "Some of these results are doubtful; see the notes after them.", "structure": {"origin_choice": 2, "cell": {"a": 3.176, "c": 7.443}, "sites": [["Mg", "2c", 0.25, 0.25, 0.1271], ["Ga", "2c", 0.25, 0.25, 0.5909], ["N", "2c", 0.25, 0.25, 0.8401]], "relaxed_in": "r²SCAN", "starting_structure": "a guess, made by putting other elements into another crystal's structure, and relaxing or resizing it with learned potentials"}, "values": {"has_imaginary_modes": null, "highest_frequency_cm-1": 781, "optical_frequencies_at_gamma_cm-1": [140, 140, 150, 150, 243, 243, 260, 319, 320, 320, 344, 344, 350, 653, 778], "frequencies_at_zone_boundary_cm-1": {"M": [4, 4, 186, 186, 204, 204, 258, 258, 298, 298, 346, 346, 422, 422, 459, 459, 679, 679], "A": [33, 33, 182, 182, 194, 194, 263, 263, 303, 303, 346, 346, 430, 430, 454, 454, 680, 680], "Z": [79, 79, 101, 101, 144, 164, 170, 170, 239, 239, 327, 327, 337, 337, 352, 356, 673, 781], "X": [110, 110, 144, 144, 200, 200, 222, 222, 265, 265, 280, 280, 392, 392, 475, 475, 699, 699], "R": [110, 110, 132, 132, 202, 202, 223, 223, 259, 259, 279, 279, 408, 408, 464, 464, 699, 699]}, "dispersion_cm-1": {"(ζ, 0, 0)": {"ζ = 0": [0, 0, 0, 140, 140, 150, 150, 243, 243, 260, 319, 320, 320, 344, 344, 350, 653, 778], "ζ = 1/8*": [32, 59, 72, 144, 148, 153, 165, 243, 251, 254, 315, 320, 337, 343, 379, 380, 656, 769], "ζ = 1/4": [60, 106, 116, 141, 157, 161, 202, 243, 255, 259, 303, 317, 344, 355, 429, 456, 665, 748], "ζ = 3/8*": [86, 128, 128, 152, 168, 190, 209, 240, 257, 273, 289, 291, 363, 389, 457, 487, 680, 723], "ζ = 1/2": [110, 110, 144, 144, 200, 200, 222, 222, 265, 265, 280, 280, 392, 392, 475, 475, 699, 699]}, "(ζ, ζ, 0)": {"ζ = 0": [0, 0, 0, 140, 140, 150, 150, 243, 243, 260, 319, 320, 320, 344, 344, 350, 653, 778], "ζ = 1/8*": [55, 81, 90, 143, 159, 168, 172, 237, 246, 275, 316, 340, 341, 364, 380, 394, 658, 761], "ζ = 1/4": [63, 122, 140, 144, 181, 216, 222, 230, 259, 313, 332, 337, 374, 409, 410, 456, 671, 728], "ζ = 3/8*": [48, 78, 176, 179, 200, 208, 244, 247, 289, 319, 337, 346, 407, 422, 446, 463, 678, 696], "ζ = 1/2": [4, 4, 186, 186, 204, 204, 258, 258, 298, 298, 346, 346, 422, 422, 459, 459, 679, 679]}, "(0, 0, ζ)": {"ζ = 0": [0, 0, 0, 140, 140, 150, 150, 243, 243, 260, 319, 320, 320, 344, 344, 350, 653, 778], "ζ = 1/8*": [25, 25, 41, 133, 133, 156, 156, 243, 243, 247, 320, 320, 328, 343, 343, 350, 656, 779], "ζ = 1/4*": [48, 48, 80, 122, 122, 163, 163, 220, 241, 241, 323, 323, 341, 341, 342, 352, 663, 780], "ζ = 3/8*": [68, 68, 110, 110, 117, 168, 168, 189, 240, 240, 326, 326, 339, 339, 351, 354, 670, 781], "ζ = 1/2": [79, 79, 101, 101, 144, 164, 170, 170, 239, 239, 327, 327, 337, 337, 352, 356, 673, 781]}}, "density_of_states": {"bin_width_cm-1": 40, "percent_of_modes": [0, 5, 6, 9, 10, 12, 10, 7, 11, 7, 5, 7, 0, 0, 0, 0, 3, 5, 2, 1]}, "mean_frequency_cm-1": 308, "mean_frequency_by_element_cm-1": {"Mg": 286, "Ga": 166, "N": 472}, "debye_temperature_of_the_mean_frequency_K": 590, "widest_gap_cm-1": 167, "branch_groups": [{"branches": 16, "range_cm-1": [0, 486], "kinetic_energy_percent": {"Mg": 37, "Ga": 36, "N": 26}}, {"branches": 2, "range_cm-1": [653, 781], "kinetic_energy_percent": {"N": 91}}], "zero_point_energy_meV_per_atom": 57.2, "vibrational_free_energy_meV_per_atom": {"50 K": 57, "100 K": 55, "200 K": 45, "298 K": 26, "600 K": -70, "1000 K": -253}, "vibrational_entropy_J_per_K_mol_atoms": {"50 K": 1.5, "100 K": 5.6, "200 K": 14.6, "298 K": 22.1, "600 K": 37.6, "1000 K": 49.9}, "isochoric_heat_capacity_J_per_K_mol_atoms": {"50 K": 3.2, "100 K": 9.2, "200 K": 16.9, "298 K": 20.3, "600 K": 23.6, "1000 K": 24.4}, "isochoric_specific_heat_at_298_K_J_per_g_K": 0.564, "mean_on_site_force_constant_N_per_m": {"Mg": 126, "Ga": 162, "N": 207}, "rms_displacement_along_one_axis_at_298_K_Å": null, "rms_displacement_along_one_axis_at_0_K_Å": null, "rms_displacement_by_axis_at_298_K_Å": null}, "ground_state": {"method": "r²SCAN", "program": "dft", "energy_above_hull_meV_per_atom": 70, "magnetic_order": "none"}, "notes_on_the_results": {"notes": ["The mode of 4 cm⁻¹ at M is within the calculation's noise of zero, and so might be imaginary.", "The zone's boundary is listed only where a wave doubles the cell. The softest mode there has 99% of its kinetic energy on Ga, and moves the atoms mostly perpendicular to c. Ga moves furthest.", "A mode at Γ or on the zone's boundary is too soft, beside the calculation's noise, to be sure of its frequency or that it's real, so the displacements are unsettled and may be far off, and the sums at 50 to 200 K are less sure than the rest."]}, "run_times": {"this_property": ["r²SCAN single point, 2 runs (6 atoms): 10 s (1,152 k-points) and 17 s (3,072 k-points) on 4 vCPUs (AMD EPYC).", "r²SCAN single point, 43 runs: from 13 s (6 atoms, 1,152 k-points) to 83 s (12 atoms, 1,536 k-points) on 16 vCPUs (AMD EPYC), summing to 29 min.", "phonopy, phonon spectrum and thermal properties from given force constants (6 atoms): 2 s on 4 vCPUs (AMD EPYC).", "phonopy, phonon density of states from given force constants (6 atoms): 2 s on 4 vCPUs (AMD EPYC).", "phonopy, phonon dispersion from given force constants (6 atoms): 2 s on 4 vCPUs (AMD EPYC).", "Together these used 7.7 vCPU-hours."]}}